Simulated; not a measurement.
{"material": "amorphous Ge₂₁Sb₁₈Se₆₁", "family": "chalcogenide glasses", "design": {"Ge": 21, "As": 0, "Sb": 18, "Si": 0, "Ga": 0, "chalcogens": {"Se": 100}}, "nominal_atomic_percent": {"Ge": 21, "Sb": 18, "Se": 61.0}, "method": "One small cell of this glass, which a learned potential quenched from the melt. r²SCAN-D3 in the DFT code relaxed the atoms without spin, in a cell whose volume the potential had set, and HSE06 was run on the result. A gap lies between a cell's highest filled and lowest empty levels at Γ. The gap without tail states leaves about four orbitals per hundred atoms out of each band. The formation energy is from the elements' crystals, with no correction. The quench is many orders of magnitude faster than any real melt's, and the glass has no hydrogen or pores, so a deposited film may be denser or lighter. This composition may crystallise or unmix when it is really melted. In tests r²SCAN-D3 lowered the potential's resting cells by 20 to 75 meV/atom, so the potential's structures are approximate.", "check_against_measurements": "None of these values has been checked against measurements.", "atoms_in_the_cell": {"Ge": 17, "Sb": 14, "Se": 48}, "shows_crystalline_order": false, "formation_energy_ev_per_atom": -0.172, "r2scan_gap_ev": 0.914, "r2scan_gap_without_tail_states_ev": 1.54, "hse06_gap_ev": 1.273, "hse06_gap_without_tail_states_ev": 2.0, "relaxation": {"converged": true, "steps": 28, "energy_change_ev": -4.549, "largest_force_left_ev_per_angstrom": 0.053}, "structure_from_the_learned_potential": {"cubic_cell_side_angstrom": 13.43, "positions_angstrom": {"Ge": [[10.718, 2.956, 12.711], [13.077, 9.504, 11.23], [12.435, 2.841, 3.755], [11.782, 5.637, 10.507], [7.317, 12.628, 9.869], [6.501, 13.038, 2.176], [8.042, 8.432, 4.753], [7.041, 9.361, 8.357], [11.925, 0.608, 6.521], [5.709, 6.141, 11.601], [5.083, 2.889, 3.38], [8.813, 5.264, 12.587], [9.6, 10.206, 10.998], [5.099, 10.96, 3.99], [1.873, 6.96, 10.891], [2.072, 5.516, 3.715], [3.55, 4.413, 8.269]], "Sb": [[8.189, 9.876, 1.164], [12.991, 13.025, 12.814], [1.856, 9.243, 5.58], [3.838, 10.072, 10.078], [11.41, 10.776, 6.742], [9.702, 4.338, 5.342], [11.299, 7.827, 4.232], [5.798, 5.854, 6.245], [3.054, 4.822, 0.106], [4.324, 0.569, 10.596], [2.049, 1.48, 1.264], [13.167, 3.923, 7.461], [0.583, 9.381, 2.003], [4.941, 1.138, 6.402]], "Se": [[5.844, 12.148, 11.704], [10.099, 2.501, 3.554], [1.512, 8.822, 9.397], [3.443, 1.447, 4.211], [8.458, 12.441, 1.032], [2.018, 4.731, 10.069], [10.675, 4.948, 0.592], [1.321, 1.401, 12.168], [7.472, 9.122, 10.701], [8.997, 6.386, 3.647], [10.226, 12.762, 5.545], [2.533, 8.103, 3.255], [12.4, 4.933, 5.041], [7.132, 6.488, 0.219], [0.21, 1.22, 4.999], [11.121, 1.01, 0.522], [6.521, 1.375, 9.367], [0.623, 12.809, 1.746], [12.974, 12.439, 7.931], [6.267, 1.894, 1.576], [10.367, 9.614, 13.172], [5.763, 8.634, 4.147], [8.442, 2.984, 12.009], [3.151, 5.738, 6.241], [4.349, 5.09, 2.538], [3.283, 12.318, 8.887], [6.395, 3.265, 5.375], [0.269, 3.388, 1.8], [9.57, 12.565, 10.604], [11.242, 9.193, 9.588], [8.606, 8.052, 7.072], [4.654, 11.602, 1.737], [13.175, 10.363, 4.464], [3.253, 11.436, 5.393], [12.249, 6.202, 8.261], [12.343, 7.412, 1.952], [3.524, 7.337, 12.647], [9.543, 9.915, 3.559], [10.951, 2.483, 7.625], [7.212, 11.617, 7.701], [13.164, 6.96, 12.086], [5.85, 4.806, 8.63], [12.254, 3.341, 10.94], [4.799, 8.688, 8.052], [5.047, 3.846, 12.28], [6.848, 12.53, 4.485], [2.985, 2.166, 7.855], [9.516, 6.344, 10.609]]}}, "structure_relaxed_by_dft": {"cubic_cell_side_angstrom": 13.43, "positions_angstrom": {"Ge": [[10.765, 2.702, 12.405], [13.257, 9.567, 11.4], [12.515, 2.964, 4.027], [11.939, 5.728, 10.629], [7.328, 12.639, 9.566], [6.301, 12.831, 2.148], [6.994, 8.215, 4.486], [6.999, 9.224, 8.473], [11.831, 0.754, 6.745], [5.674, 6.067, 11.604], [5.145, 2.723, 3.36], [8.883, 5.059, 12.694], [9.767, 10.404, 10.969], [4.5, 11.066, 4.116], [2.188, 7.135, 10.919], [2.236, 5.176, 4.136], [3.764, 4.696, 8.046]], "Sb": [[8.269, 9.972, 1.0], [0.167, 12.987, 12.125], [1.058, 9.983, 5.52], [3.811, 10.489, 10.554], [11.857, 10.886, 6.703], [9.707, 4.722, 5.688], [10.862, 7.875, 4.016], [6.725, 5.18, 5.973], [3.145, 4.29, 0.593], [4.356, 0.926, 10.359], [2.141, 1.544, 1.361], [13.204, 4.037, 7.543], [0.601, 8.598, 1.754], [4.651, 0.918, 6.396]], "Se": [[5.887, 12.214, 11.421], [10.159, 2.603, 4.154], [1.542, 9.018, 9.54], [3.181, 1.955, 4.365], [8.364, 12.542, 1.099], [2.318, 4.991, 9.964], [10.378, 4.137, 0.825], [1.771, 1.675, 12.193], [7.738, 9.162, 10.75], [9.031, 6.036, 3.537], [10.575, 12.78, 5.372], [2.351, 7.607, 3.356], [12.861, 5.111, 5.124], [7.182, 6.348, 0.208], [0.268, 1.468, 5.446], [11.418, 0.628, 13.235], [6.597, 1.328, 8.808], [0.909, 12.082, 0.847], [12.746, 12.701, 8.318], [5.855, 1.594, 1.391], [10.575, 10.071, 13.183], [4.893, 9.257, 5.456], [8.617, 3.055, 11.379], [3.102, 6.112, 6.31], [4.73, 4.947, 2.701], [3.087, 12.485, 9.002], [6.605, 2.488, 5.301], [0.034, 3.166, 1.88], [9.488, 12.729, 10.481], [11.493, 9.416, 9.674], [8.069, 7.827, 6.803], [4.797, 11.017, 1.717], [12.891, 10.21, 3.519], [2.433, 12.076, 4.755], [12.199, 6.295, 8.35], [11.891, 7.098, 1.817], [3.809, 7.589, 12.546], [9.121, 9.864, 3.51], [10.951, 2.649, 7.864], [7.261, 11.375, 7.583], [0.061, 6.982, 12.103], [6.082, 4.884, 8.48], [12.644, 3.551, 11.138], [4.725, 8.729, 8.806], [4.975, 3.752, 12.351], [6.36, 12.57, 4.511], [3.076, 2.374, 8.052], [9.887, 6.649, 11.219]]}}, "run_times": ["a learned potential's quench at 0.5 K/ps in LAMMPS, 4 melts to a run, 4 runs (400 atoms): 5,082 to 5,350 s each on 4 vCPUs (AMD EPYC).", "a learned potential's quench of 6 small cells in LAMMPS (80 atoms): 218 s on 4 vCPUs (AMD EPYC).", "r²SCAN-D3 relaxation, 6 runs (77 to 80 atoms): 110 to 414 s each on 16 vCPUs (AMD EPYC, Intel Xeon).", "r²SCAN-D3 single point, 6 runs (77 to 80 atoms): 9 to 35 s each on 16 vCPUs (AMD EPYC, Intel Xeon).", "HSE06 single point, 6 runs (77 to 80 atoms): 26 to 93 s each on 16 vCPUs (AMD EPYC, Intel Xeon)."]}